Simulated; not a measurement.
{"formula": "Mg2Zn2As3", "space_group": "C2/m", "property": "Bader charges", "method": {"name": "r²SCAN, with Bader's analysis of the density", "program": "our DFT code", "known_error": "In our tests on over 100 crystals, our DFT code's and VASP's mean charges of an element differed by 0.01 e in the median, and by about 0.3 e at most, in perchlorates, where our DFT code's match a calculation with all the electrons."}, "notes": ["Sites are numbered by element in the order of the structure's list, and are given only where an element's atoms differ by 0.05 e or more.", "A Bader charge is not an oxidation state: in a salt it's usually smaller, and in an alloy it also counts how the atoms share the space.", "Our own script averages the atoms' charges, and gives any maximum of the density on a bond between two like atoms of a non-metal or metalloid to those atoms."], "caution": "The crystal's structure or ground state is in some doubt; see the notes after the results.", "structure": {"cell": {"a": 15.136, "b": 4.046, "c": 10.879, "beta": 124.88}, "sites": [["Mg", "4i", 0.1448, 0, 0.4865], ["Mg", "4i", 0.2359, 0, 0.8222], ["Zn", "4i", 0.0695, 0, 0.1474], ["Zn", "4i", 0.4372, 0, 0.1877], ["As", "4i", 0.1366, 0, 0.9828], ["As", "4i", 0.3572, 0, 0.6918], ["As", "4i", 0.4041, 0, 0.3871]], "relaxed_in": "r²SCAN", "starting_structure": "a guess, made by putting other elements into another crystal's structure, and relaxing or resizing it with learned potentials"}, "values": {"mean_charges_e": {"Mg": 1.64, "Zn": 0.54, "As": -1.45}, "charges_of_unlike_sites_e": {"As1": -1.41, "As2": -1.65, "As3": -1.3}, "mean_basin_volumes_Å3": {"Mg": 6.6, "Zn": 14.6, "As": 31.4}}, "ground_state": {"method": "r²SCAN", "program": "our DFT code", "energy_above_hull_meV_per_atom": 62, "magnetic_order": "none"}, "notes_on_the_results": {"notes": ["The remaining notes are on the crystal's structure and ground state.", "In r²SCAN, a gap as narrow as this crystal's is often half the real one, or less."]}, "run_times": {"this_property": ["Our DFT code, r²SCAN single point with Bader charges (14 atoms, 144 k-points): 39 s on 4 vCPUs (AMD EPYC)."]}}